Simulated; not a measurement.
{"formula": "Fe4Co8AlSi3", "space_group": "R-3m", "property": "magnetic ground state among collinear orders", "method": {"name": "r²SCAN", "program": "dft", "known_error": "On metals of V to Ni other than oxides and halides in our tests, it told rightly whether a magnet has a net moment or is an antiferromagnet in 82 of 96, made strong magnets' net moments 14% too large on average, and gave moments to 13 of 22 that have no magnetic order. Its competing phases and elements may have used any of our builds. Put on one zero, their energies agreed within 0.13 meV per atom in nine of ten, but about one magnetic run in fifty ended in another state."}, "notes": ["The moments are spins alone, and a site's is that within a sphere whose radius is about 0.4 of its atom's shortest bond.", "A label such as Fe1 counts that element's sites, in the structure's order.", "The polarisation is averaged over about 0.1 eV.", "r²SCAN can give a metal moments that are too large, or that the real one lacks, and can choose the wrong order."], "caution": "Some of these results are doubtful; see the notes after them.", "structure": {"cell": {"a": 3.97, "c": 38.879}, "sites": [["Fe", "6c", 0, 0, 0.1253], ["Fe", "6c", 0, 0, 0.375], ["Co", "6c", 0, 0, 0.0641], ["Co", "6c", 0, 0, 0.1875], ["Co", "6c", 0, 0, 0.3113], ["Co", "6c", 0, 0, 0.438], ["Al", "3a", 0, 0, 0], ["Si", "3b", 0, 0, 0.5], ["Si", "6c", 0, 0, 0.2499]], "relaxed_in": "r²SCAN", "starting_structure": "a guess, made by putting other elements into another crystal's structure, and relaxing or resizing it with learned potentials"}, "values": {"magnetic_order": "ferromagnetic", "kind_of_order_is_decided_in_this_method": true, "net_moment_μB_per_formula_unit": 23.0, "magnetisation_T": 1.51, "site_moments_μB": {"Fe1": 3.06, "Fe2": 3.05, "Co1": 1.46, "Co2": 1.48, "Co3": 1.51, "Co4": 1.47, "Al": -0.06}, "spin_polarisation_at_fermi_level_percent": 99, "whole_band_gap_of_the_insulating_spin_eV": 0.7, "list_of_orders": [{"order": "parallel spins", "energy_meV_per_magnetic_atom": 0}, {"order": "spins opposed in none of the Co1–Fe1 pairs at 2.38 Å, none of the Co3–Fe2 pairs at 2.42 Å, 1/4 of the Co2–Fe1 pairs at 2.43 Å, none of the Co3–Fe2 pairs at 2.48 Å and none of the Co2–Co4 pairs at 2.80 Å", "energy_meV_per_magnetic_atom": 46}, {"order": "spins opposed in none of the Co1–Fe1 pairs at 2.38 Å, none of the Co3–Fe2 pairs at 2.42 Å, none of the Co2–Fe1 pairs at 2.43 Å, all of the Co3–Fe2 pairs at 2.48 Å and none of the Co2–Co4 pairs at 2.80 Å", "energy_meV_per_magnetic_atom": 54}, {"order": "spins opposed in all of the Co1–Fe1 pairs at 2.38 Å, none of the Co3–Fe2 pairs at 2.42 Å, none of the Co2–Fe1 pairs at 2.43 Å, none of the Co3–Fe2 pairs at 2.48 Å and none of the Co2–Co4 pairs at 2.80 Å", "energy_meV_per_magnetic_atom": 93}]}, "ground_state": {"method": "r²SCAN", "program": "dft", "energy_above_hull_meV_per_atom": 0}, "notes_on_the_results": {"notes": ["By their coarse meshes of k-points, the list's energies can be several meV off.", "This is the lowest state found from 51 collinear starts. The list's distances and energies, per Fe or Co atom, are from rougher runs with fewer k-points, on the structure relaxed from parallel spins. With the two compared states relaxed and with the full k-points, the best other state of short period (spins opposed in all of the Co1–Fe1 pairs at 2.38 Å, none of Co3–Fe2 at 2.42 Å, none of Co2–Fe1 at 2.43 Å, none of Co3–Fe2 at 2.48 Å and none of Co2–Co4 at 2.80 Å) lies 90 meV per Fe or Co atom higher. An order that turns over less often, as with two layers up and two down, or unevenly, as with one spin in four, lies closer to parallel spins, at +43 meV per Fe or Co atom with the full k-points, but isn't counted as the best other state. At least one more order whose period is longer than the shortest in its direction lies closer too, and isn't counted either. The list leaves out further states, from +95 up.", "It is a half-metal, with its gap in the minority spin."]}}